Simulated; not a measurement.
{"series": "Guests as interstitials at the (011) twin boundary of HfO2 (monoclinic)", "what_changes": "the guest or its charge", "about": "These values are gathered from the members' own records, and the series may have further members that aren't given here. A pair of members is compared in the methods that have both. The methods disagree on it if two put it in opposite orders, each by more than any stated margin, and it's otherwise too close to tell if one is within that margin. Signs are counted likewise. A percentage is null where the mean size is within the margin. Agreement between methods doesn't show that they're right.", "quantities": [{"quantity": "segregation energy, in eV: the guest's lowest form at the boundary less its lowest in the bulk, so negative where it's bound", "methods_and_checks": ["r²SCAN relaxations, from a learned potential's search, with the other methods as single points on those structures, scaled to their own lattices. They're at 0 K, with one guest in a small periodic cell. DD-PBE0 is the dielectric-dependent hybrid, with 22.0% of exact exchange, from r²SCAN's ε∞ of the crystal. A guest is kept to its named sort of site, in the bulk too, though it may prefer another. In our tests on 5 cases in oxides, twice the area moved the lowest segregation energy by 0.07 eV on average (12% of the mean size, and at most 0.29 eV). Harder searches on other potentials found a form over 0.05 eV lower, in the bulk or at the boundary, in none of 12 random cases. Our segregation energies in oxides have no lab check, as we found no usable measurement."], "members": [{"member": "H as an interstitial, at charge -1", "note": "The cell's two grains differ in potential. The zero is in the one at smaller z, and against the other every segregation energy would change by about +0.5 eV.", "r²SCAN": -0.8, "HSE06": -0.8, "DD-PBE0": -0.79, "PBEsol": -0.82}, {"member": "H as an interstitial, at charge +1", "note": "The cell's two grains differ in potential. The zero is in the one at smaller z, and against the other every segregation energy would change by about -0.5 eV.", "r²SCAN": -0.36, "HSE06": -0.37, "DD-PBE0": -0.37, "PBEsol": -0.33}], "agreement": {"margin": 0.05, "all methods": {"on_each_member's_sign": {"agree": 2, "disagree": 0}, "on_each_pair's_order": {"agree": 1, "disagree": 0}}, "HSE06 against r²SCAN": {"on_each_member's_sign": {"agree": 2, "disagree": 0}, "on_each_pair's_order": {"agree": 1, "disagree": 0}, "mean_difference": -0.005, "mean_absolute_difference_as_percent_of_the_mean_size": 0.9, "mean_absolute_difference_in_changes_between_members_as_percent_of_their_mean_size": 2.3}, "DD-PBE0 against r²SCAN": {"on_each_member's_sign": {"agree": 2, "disagree": 0}, "on_each_pair's_order": {"agree": 1, "disagree": 0}, "mean_difference": 0.0, "mean_absolute_difference_as_percent_of_the_mean_size": 1.7, "mean_absolute_difference_in_changes_between_members_as_percent_of_their_mean_size": 4.5}, "PBEsol against r²SCAN": {"on_each_member's_sign": {"agree": 2, "disagree": 0}, "on_each_pair's_order": {"agree": 1, "disagree": 0}, "mean_difference": 0.005, "mean_absolute_difference_as_percent_of_the_mean_size": 4.3, "mean_absolute_difference_in_changes_between_members_as_percent_of_their_mean_size": 11.4}}}]}